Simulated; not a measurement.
{"material": "I4/mmm Y₂BiO₂(101) on P2/c GdTaO₄(001)", "family": "metals on semiconductors and insulators", "design": {"substrate": "GdTaO4", "film": "Y2BiO2", "fit": 1}, "method": "One abrupt interface between two stoichiometric slabs in vacuum, at 0 K, with the film strained to the substrate. Indices are on the axes of each space group's standard setting. Each crystal was relaxed beforehand in r²SCAN+rVV10 in VASP. The learned potential PET-MAD ranked its faces and endings, and with D3 chose the arrangement, and but for magnetic metals and some other magnets set the film's thinning and inner displacements and each slab's far face, which DFT holds as they are. r²SCAN+rVV10 in our DFT code (PAW, 480 eV, dipole correction) relaxed up to 6 Å on each side of the interface, and the same atoms of each slab alone, for up to three pairs of endings. The values are those of the pair with the highest work of separation less the cost of its two cuts, which is the potential's less what the bare slabs gain in DFT. Band edges are those of the unstrained bulk crystals in HSE06, plus any spin–orbit shift from r²SCAN in VASP, lined up by the atoms' potentials in each slab's middle, and followed to the interface along any field there.", "check_against_measurements": {"summary": "The barriers were compared with published measurements on 249 pairs, whatever face was measured and with a pair's two barriers related by its measured gap, and were 0.45 eV off for electrons and 0.53 for holes (root mean square), with the largest misses on wide gaps. Their differences between two substrates under one metal beat predicting none, though for electrons only narrowly without the gaps of over 5 eV, but those between two metals on one substrate didn't: they were 0.44 eV off against 0.38, though 70% of those measured at 0.2 eV or more had the right sign. The works were compared with those of 62 pairs, mostly from liquid drops on ceramics or glass and then raised by 28% (the median by which the solid metals' calculated surface energies exceed their liquids' measured surface tensions), and were 0.76 J/m² too high on average, most of all on nitrides, SiC and diamond, and their differences were worse than predicting none (1.04 against 0.54 J/m²). The dipole is unchecked. Where two metals' barriers were calculated to differ by 0.65 eV or more, the measured difference was typically a third of that, so a ranking of metals is the calculation's, and may not hold in real contacts. The 25 electron barriers that were calculated at 0.6 eV or less, with 1.5 eV or more for holes, were 0.5 eV too low on average. About a fifth of the library was added after this comparison: most of its magnets, ordered alloys and semimetals, every crystal of over 24 atoms, and those with Pr, Nd or a noble gas. Eleven electron barriers with those metals, seven of them Cr's, were then 0.77 eV off, or 0.43 without Cr on BN, which was 2.2 eV too low. Three more were stopped unfinished.", "properties": {"electron barrier": {"bar": "missed, with an error in a change of substrate of 0.63 eV, against a bar of 0.40 and 1.31 for predicting no change", "least_change_taken_as_resolved": "0.65 eV"}, "hole barrier": {"bar": "missed, with an error in a change of substrate of 0.80 eV, against a bar of 0.40 and 1.71 for predicting no change", "least_change_taken_as_resolved": "0.8 eV"}}, "failed": {"a barrier's change between two metals on one substrate": "an error of 0.44 eV, against a bar of 0.40 and 0.38 for predicting no change", "work of separation": "an error in a change of 1.04 J/m², against a bar of 0.45 and 0.54 for predicting no change"}}, "known_limit": "Against measurements of liquid metals on crystals with a gap, this method's works of separation did worse than predicting no change. They are those of ideal, clean faces, and can be many times the measured ones, above all on diamond, SiC and nitrides. Where our DFT code holds a lanthanide's 4f shell in the core, it uses pslibrary's PAW files with an added f projector. That projector was set by agreement with VASP, so a repeat in VASP isn't wholly independent.", "warnings": ["The 4f electrons of Gd are held in the core, as for a trivalent atom, by pslibrary's PAW files with an added f projector that was set by agreement with VASP.", "Nothing tests how far the two crystals would react in time, or whether this interface could be grown. Other faces, endings or oxygen contents can give very different values."], "caution": "Some of these results are doubtful; see the notes after them.", "substrate": {"formula": "GdTaO4", "space_group": "P2/c", "lattice_lengths_A": [5.141, 5.462, 5.326], "face": "(001)", "cells_in_the_ending": 1, "outer_planes_before_relaxing": "O, O at 0.5 Å, GdTa at 1.3 Å, O at 2.1 Å (the cut goes through a plane of O₂, and leaves it partly filled, with O)", "on_the_relaxed_bare_face": "each element's outermost atom lies at a depth of 0.0 Å for O, 1.1 Å for Gd and 1.1 Å for Ta", "hse06_gap_eV": 5.6, "r2scan_rvv10_gap_without_spin_orbit_coupling_eV": 4.54, "spin_orbit_coupling_included": true, "bare_ionisation_energy_eV": 8.46, "bare_electron_affinity_eV": 2.85}, "film": {"formula": "Y2BiO2", "space_group": "I4/mmm", "lattice_lengths_A": [3.855, 3.855, 13.401], "face": "(101)", "cells_in_the_ending": 1, "outer_planes_before_relaxing": "O, Y at 0.3 Å, Y at 1.5 Å, O at 1.9 Å", "on_the_relaxed_bare_face": "each element's outermost atom lies at a depth of 0.0 Å for O, 0.5 Å for Y and 2.3 Å for Bi", "note": "The lattice lengths are the unstrained crystal's, and the bare levels the strained film's.", "bare_work_function_eV": 2.34}, "fit": "3 cells of Y₂BiO₂(101) on 3 of GdTaO₄(001), with [11-1] along [110], in 84.2 Å² and 186 atoms; the film is strained by +3.8% and +0.6% in the plane and −1.5% along its normal", "values": {"electron_barrier_eV": 0.43, "hole_barrier_eV": 5.17, "work_of_separation_J_per_m2": 1.34, "shortest_distance_across_A": 1.99, "interface_dipole_eV": -0.94}, "standard_errors": {"electron_barrier_eV": 0.2, "hole_barrier_eV": 0.2, "interface_dipole_eV": 0.2}, "definitions": {"electron_barrier_eV": "The substrate's conduction edge less the Fermi level.", "hole_barrier_eV": "The Fermi level less the substrate's valence edge.", "work_of_separation_J_per_m2": "The energy to part the interface into two relaxed slabs, with the film still strained.", "shortest_distance_across_A": "The shortest distance between an atom of the substrate and one of the film.", "interface_dipole_eV": "How far joining raises the film's levels against the substrate's, from where a common vacuum level puts them.", "standard_errors": "Rough allowances for tied endings, a field in a slab, charge in r²SCAN's bands or a semimetal's gap on the k-mesh. They aren't statistical, and leave out the method's own error."}, "search": ["the learned potential PET-MAD, with D3's dispersion, relaxed 48 placings of 3 pairs of endings, and has a work of separation of 1.62 J/m² for this one", "GdTaO₄ ends, before relaxing and in one cell of its face, in O, O at 0.5 Å, GdTa at 1.3 Å, O at 2.1 Å (the cut goes through a plane of O₂, and leaves it partly filled, with O)", "Y₂BiO₂ ends, before relaxing and in one cell of its face, in O, Y at 0.3 Å, Y at 1.5 Å, O at 1.9 Å", "the potential has no spin, and was given Y in place of Gd"], "other_endings": ["in the same DFT with Y₂BiO₂ ending in Bi, O at 0.9 Å, Y at 1.2 Å, Y at 2.5 Å, which ranks 0.49 J/m² behind: electron barrier 1.20 eV, hole barrier 4.40 eV, dipole −0.08 eV and work of separation 0.85 J/m², with a bare work function of 3.97 eV for Y₂BiO₂ and Y–O nearest across (its joined cell's furthest atom, of O, moved 1.23 Å; less sure, for a rearranged joined cell)", "in the same DFT with Y₂BiO₂ ending in Y, O at 0.3 Å, Bi at 1.2 Å, O at 2.2 Å, which ranks 0.53 J/m² behind: electron barrier 0.62 eV, hole barrier 4.98 eV, dipole −0.96 eV and work of separation 0.93 J/m², with a bare work function of 2.51 eV for Y₂BiO₂ and O–Gd nearest across (its joined cell's furthest atom, of O, moved 1.49 Å; less sure, for a rearranged joined cell)"], "bonding": "shortest distance across 1.99 Å (O–Ta, the film's atom first); contacts within 1.17 times their covalent radii and 0.7 Å of both atoms' shortest: O–Ta 1.2 per nm² at 1.99 Å, Y–O 7.1 per nm² at 2.16–2.69 Å, O–Gd 2.4 per nm² at 2.19–2.23 Å", "structure": {"cell_A": [[5.141, 5.462, 0.0], [-10.282, 5.462, 0.0], [0.0, 0.0, 46.08]], "symbols": "O O Gd Ta O O O O Gd Ta O O O O Gd Ta O O O O Gd Ta O O O O Gd Ta O O O O Gd Ta O O O O Gd Ta O O O O Gd Ta O O O O Gd Ta O O O O Gd Ta O O O O Gd Ta O O O O Gd Ta O O O O Gd Ta O O O O Gd Ta O O O O Gd Ta O O O O Gd Ta O O O O Gd Ta O O O O Gd Ta O O O O Gd Ta O O O O Gd Ta O O O O Gd Ta O O Bi O Y Y O Bi O Y Y O Bi O Y Y O Bi O Y Y O Bi O Y Y O Bi O Y Y O Bi O Y Y O Bi O Y Y O Bi O Y Y O Bi O Y Y O Bi O Y Y O Bi O Y Y O", "substrate_atoms": 126, "positions_from_the_learned_potential_A": [[-4.89, 8.2, 7.05], [-6.91, 5.14, 7.23], [-3.26, 6.76, 8.15], [-5.8, 3.94, 8.09], [-4.47, 10.54, 8.84], [-1.98, 8.44, 9.18], [-4.65, 7.91, 9.65], [-2.05, 5.87, 9.91], [-3.45, 9.62, 10.73], [-0.86, 7.09, 10.74], [-4.85, 5.86, 11.54], [-2.21, 7.87, 11.95], [-4.97, 8.48, 12.16], [-7.5, 5.01, 12.58], [-3.75, 6.74, 13.36], [-6.32, 3.79, 13.36], [-5.14, 10.47, 14.14], [-2.51, 8.53, 14.64], [-0.15, 7.86, 14.73], [-2.67, 5.92, 15.22], [-4.06, 9.64, 16.01], [-1.49, 7.14, 16.01], [-0.31, 5.92, 16.79], [-2.82, 7.86, 17.28], [-5.6, 3.07, 17.37], [-8.12, 5.01, 17.87], [-4.37, 6.74, 18.65], [-6.94, 3.79, 18.65], [-5.76, 5.01, 19.43], [-3.13, 8.46, 19.9], [-0.76, 7.86, 20.06], [-3.33, 5.86, 20.57], [-4.63, 9.61, 21.13], [-2.11, 7.1, 21.26], [-0.92, 5.86, 22.04], [-3.54, 7.86, 22.47], [-1.16, 8.4, 22.71], [-8.57, 5.02, 23.71], [-5.38, 6.86, 23.87], [-2.61, 8.84, 24.02], [-1.29, 8.78, 25.34], [-3.75, 7.75, 25.08], [0.25, 2.74, 7.05], [3.38, 5.14, 7.23], [-8.4, 6.76, 8.15], [-5.8, 9.41, 8.09], [0.67, 5.08, 8.84], [-7.12, 8.44, 9.18], [0.49, 2.45, 9.65], [-7.19, 5.87, 9.91], [1.69, 4.16, 10.73], [-6.0, 7.09, 10.74], [0.29, 0.4, 11.54], [-7.35, 7.87, 11.95], [0.17, 3.02, 12.16], [2.78, 5.01, 12.58], [-8.89, 6.74, 13.36], [-6.32, 9.25, 13.36], [0.0, 5.01, 14.14], [2.63, 3.07, 14.64], [-5.29, 7.86, 14.73], [-7.81, 5.92, 15.22], [1.08, 4.18, 16.01], [-6.63, 7.14, 16.01], [-5.45, 5.92, 16.79], [-7.96, 7.86, 17.28], [-5.6, 8.53, 17.37], [2.16, 5.01, 17.87], [0.77, 1.28, 18.65], [3.34, 3.79, 18.65], [4.53, 5.01, 19.43], [1.97, 3.05, 19.88], [-5.91, 7.86, 19.98], [-8.46, 5.88, 20.52], [0.45, 4.18, 21.32], [-7.31, 7.19, 21.21], [-6.2, 5.9, 22.09], [1.65, 2.47, 22.37], [-6.12, 8.65, 22.45], [1.61, 5.12, 23.32], [0.41, 1.48, 23.89], [3.31, 4.49, 23.7], [4.19, 5.46, 25.04], [-7.1, 8.33, 24.66], [-4.89, 2.74, 7.05], [-1.77, 5.14, 7.23], [1.88, 6.76, 8.15], [-0.66, 3.94, 8.09], [-4.47, 5.08, 8.84], [-1.98, 2.97, 9.18], [0.49, 7.91, 9.65], [3.1, 5.87, 9.91], [-3.45, 4.16, 10.73], [-0.86, 1.62, 10.74], [0.29, 5.86, 11.54], [-2.21, 2.41, 11.95], [-4.97, 3.02, 12.16], [-2.36, 5.01, 12.58], [1.39, 6.74, 13.36], [-1.18, 3.79, 13.36], [-5.14, 5.01, 14.14], [-2.51, 3.07, 14.64], [-0.15, 2.39, 14.73], [2.47, 5.92, 15.22], [-4.06, 4.18, 16.01], [-1.49, 1.68, 16.01], [-0.31, 0.46, 16.79], [-2.82, 2.39, 17.28], [-0.46, 3.07, 17.37], [-2.98, 5.01, 17.87], [0.77, 6.74, 18.65], [-1.8, 3.79, 18.65], [-0.62, 5.01, 19.43], [-3.11, 3.02, 19.95], [-0.74, 2.4, 20.19], [1.88, 5.9, 20.64], [-4.75, 4.22, 21.32], [-2.16, 1.76, 21.38], [4.18, 5.8, 22.3], [-3.55, 2.6, 22.47], [-1.15, 2.93, 22.93], [-3.83, 5.04, 23.49], [0.17, 6.79, 23.84], [-2.56, 3.84, 24.15], [-0.93, 4.95, 24.59], [-3.34, 2.27, 25.02], [0.41, 1.77, 39.03], [2.13, 4.96, 38.89], [-6.89, 8.66, 38.58], [-4.0, 9.96, 37.36], [4.08, 4.49, 36.98], [0.83, 2.55, 36.04], [-4.2, 9.58, 35.15], [-6.41, 9.55, 34.81], [-8.56, 5.58, 33.65], [4.64, 5.55, 33.33], [1.34, 3.51, 32.41], [-8.82, 5.1, 31.49], [4.38, 5.08, 31.18], [-8.05, 6.55, 30.01], [0.03, 1.12, 29.61], [1.97, 4.73, 28.6], [-8.31, 6.06, 27.72], [-0.24, 0.71, 27.42], [-7.43, 7.73, 26.68], [0.63, 2.3, 25.91], [-6.45, 5.41, 39.03], [-4.73, 8.6, 38.89], [-3.46, 6.84, 38.58], [-0.57, 8.14, 37.36], [-2.78, 8.13, 36.98], [-6.03, 6.19, 36.04], [-0.78, 7.76, 35.15], [-2.99, 7.73, 34.81], [-5.13, 3.76, 33.65], [-2.21, 9.19, 33.33], [-5.52, 7.15, 32.41], [-5.39, 3.28, 31.49], [-2.47, 8.72, 31.18], [-4.59, 4.79, 30.1], [-6.81, 4.74, 29.65], [-5.09, 8.45, 28.71], [-4.74, 4.51, 27.88], [-6.85, 4.4, 27.41], [-3.89, 6.2, 26.78], [-5.98, 6.14, 25.94], [-3.02, 3.59, 39.03], [-1.3, 6.78, 38.89], [-0.03, 5.02, 38.58], [2.85, 6.32, 37.36], [0.65, 6.31, 36.98], [-2.6, 4.37, 36.04], [2.65, 5.94, 35.15], [0.44, 5.91, 34.81], [-1.71, 1.93, 33.65], [1.21, 7.37, 33.33], [-2.09, 5.33, 32.41], [-1.97, 1.46, 31.49], [0.95, 6.9, 31.18], [-1.19, 2.95, 30.04], [-3.37, 2.96, 29.66], [-1.28, 6.52, 28.64], [-1.41, 2.58, 27.77], [-3.58, 2.68, 27.41], [-0.48, 4.17, 26.62], [-2.76, 4.4, 26.08]], "relaxed_positions_A": [[-4.89, 8.2, 7.05], [-6.91, 5.14, 7.23], [-3.26, 6.76, 8.15], [-5.8, 3.94, 8.09], [-4.47, 10.54, 8.84], [-1.98, 8.44, 9.18], [-4.65, 7.91, 9.65], [-2.05, 5.87, 9.91], [-3.45, 9.62, 10.73], [-0.86, 7.09, 10.74], [-4.85, 5.86, 11.54], [-2.21, 7.87, 11.95], [-4.97, 8.48, 12.16], [-7.5, 5.01, 12.58], [-3.75, 6.74, 13.36], [-6.32, 3.79, 13.36], [-5.14, 10.47, 14.14], [-2.51, 8.53, 14.64], [-0.15, 7.86, 14.73], [-2.67, 5.92, 15.22], [-4.06, 9.64, 16.01], [-1.49, 7.14, 16.01], [-0.31, 5.92, 16.79], [-2.82, 7.86, 17.28], [-5.6, 3.07, 17.37], [-8.12, 5.01, 17.87], [-4.37, 6.74, 18.65], [-6.94, 3.79, 18.65], [-5.76, 5.01, 19.43], [-3.14, 8.48, 19.88], [-0.77, 7.86, 20.04], [-3.32, 5.86, 20.54], [-4.61, 9.64, 21.22], [-2.12, 7.1, 21.27], [-0.97, 5.87, 22.08], [-3.57, 7.83, 22.42], [-1.19, 8.39, 22.72], [-8.71, 4.98, 23.55], [-5.43, 6.8, 23.96], [-2.65, 8.87, 24.0], [-1.35, 9.05, 25.28], [-3.68, 7.68, 25.04], [0.25, 2.74, 7.05], [3.38, 5.14, 7.23], [-8.4, 6.76, 8.15], [-5.8, 9.41, 8.09], [0.67, 5.08, 8.84], [-7.12, 8.44, 9.18], [0.49, 2.45, 9.65], [-7.19, 5.87, 9.91], [1.69, 4.16, 10.73], [-6.0, 7.09, 10.74], [0.29, 0.4, 11.54], [-7.35, 7.87, 11.95], [0.17, 3.02, 12.16], [2.78, 5.01, 12.58], [-8.89, 6.74, 13.36], [-6.32, 9.25, 13.36], [0.0, 5.01, 14.14], [2.63, 3.07, 14.64], [-5.29, 7.86, 14.73], [-7.81, 5.92, 15.22], [1.08, 4.18, 16.01], [-6.63, 7.14, 16.01], [-5.45, 5.92, 16.79], [-7.96, 7.86, 17.28], [-5.6, 8.53, 17.37], [2.16, 5.01, 17.87], [0.77, 1.28, 18.65], [3.34, 3.79, 18.65], [4.53, 5.01, 19.43], [1.98, 3.07, 19.86], [-5.91, 7.87, 19.97], [-8.43, 5.89, 20.48], [0.43, 4.18, 21.36], [-7.29, 7.19, 21.23], [-6.23, 5.88, 22.09], [1.63, 2.44, 22.35], [-6.15, 8.63, 22.5], [1.56, 5.1, 23.33], [0.4, 1.51, 23.96], [3.26, 4.45, 23.74], [4.19, 5.41, 25.03], [-7.24, 8.28, 24.68], [-4.89, 2.74, 7.05], [-1.77, 5.14, 7.23], [1.88, 6.76, 8.15], [-0.66, 3.94, 8.09], [-4.47, 5.08, 8.84], [-1.98, 2.97, 9.18], [0.49, 7.91, 9.65], [3.1, 5.87, 9.91], [-3.45, 4.16, 10.73], [-0.86, 1.62, 10.74], [0.29, 5.86, 11.54], [-2.21, 2.41, 11.95], [-4.97, 3.02, 12.16], [-2.36, 5.01, 12.58], [1.39, 6.74, 13.36], [-1.18, 3.79, 13.36], [-5.14, 5.01, 14.14], [-2.51, 3.07, 14.64], [-0.15, 2.39, 14.73], [2.47, 5.92, 15.22], [-4.06, 4.18, 16.01], [-1.49, 1.68, 16.01], [-0.31, 0.46, 16.79], [-2.82, 2.39, 17.28], [-0.46, 3.07, 17.37], [-2.98, 5.01, 17.87], [0.77, 6.74, 18.65], [-1.8, 3.79, 18.65], [-0.62, 5.01, 19.43], [-3.12, 3.05, 19.93], [-0.77, 2.39, 20.14], [1.86, 5.91, 20.61], [-4.74, 4.21, 21.36], [-2.16, 1.74, 21.39], [4.1, 5.8, 22.3], [-3.58, 2.52, 22.47], [-1.17, 2.93, 22.88], [-3.86, 4.99, 23.48], [0.13, 6.77, 23.95], [-2.57, 3.83, 24.2], [-0.91, 4.85, 24.6], [-3.28, 2.25, 25.04], [0.37, 1.75, 39.08], [2.09, 4.93, 38.94], [-6.93, 8.64, 38.62], [-4.04, 9.94, 37.4], [4.04, 4.47, 37.02], [0.78, 2.53, 36.08], [-4.25, 9.55, 35.19], [-6.46, 9.53, 34.85], [-8.6, 5.55, 33.69], [4.6, 5.53, 33.37], [1.29, 3.49, 32.46], [-8.86, 5.08, 31.54], [4.34, 5.06, 31.22], [-8.09, 6.52, 30.08], [-0.0, 1.11, 29.67], [1.96, 4.82, 28.55], [-8.31, 6.11, 27.79], [-0.26, 0.72, 27.51], [-7.44, 7.81, 26.78], [0.58, 2.29, 26.0], [-6.49, 5.39, 39.08], [-4.77, 8.58, 38.94], [-3.5, 6.82, 38.62], [-0.62, 8.12, 37.4], [-2.82, 8.11, 37.02], [-6.07, 6.17, 36.08], [-0.82, 7.73, 35.19], [-3.03, 7.71, 34.85], [-5.18, 3.73, 33.69], [-2.26, 9.17, 33.37], [-5.56, 7.13, 32.46], [-5.44, 3.26, 31.54], [-2.52, 8.7, 31.22], [-4.65, 4.76, 30.16], [-6.84, 4.74, 29.69], [-5.02, 8.44, 28.79], [-4.74, 4.54, 27.93], [-6.86, 4.45, 27.46], [-3.87, 6.25, 26.86], [-5.98, 6.23, 26.04], [-3.06, 3.57, 39.08], [-1.34, 6.76, 38.94], [-0.07, 5.0, 38.62], [2.81, 6.3, 37.4], [0.61, 6.29, 37.02], [-2.64, 4.35, 36.08], [2.61, 5.91, 35.19], [0.4, 5.89, 34.85], [-1.75, 1.91, 33.69], [1.17, 7.35, 33.37], [-2.13, 5.31, 32.46], [-2.01, 1.44, 31.54], [0.91, 6.88, 31.22], [-1.23, 2.92, 30.12], [-3.39, 2.96, 29.71], [-1.27, 6.67, 28.56], [-1.42, 2.62, 27.85], [-3.58, 2.69, 27.48], [-0.49, 4.19, 26.69], [-2.79, 4.42, 26.08]], "largest_force_eV_per_A": 0.075}, "notes_on_the_results": {"warnings": ["GdTaO₄'s bare levels, and so the dipole, are those of its partly filled plane, and may be far from a real surface's. So may the line-up, where the crystals hardly bond.", "The Fermi level has reached r²SCAN's own conduction band, whose carriers hold it back, so the barriers are less sure. The edges are read just behind the relaxed atoms.", "The joined cell has rearranged, moving an atom of O in GdTaO₄ by 1.8 Å, and another search could end elsewhere."]}, "run_times": ["structure search with the learned potential PET-MAD and D3 (186 atoms): 678 s on 16 vCPUs (AMD EPYC).", "r²SCAN+rVV10 potentials and edges of a bulk crystal in our DFT code (12 atoms): 5 s on 16 vCPUs (AMD EPYC).", "HSE06 band edges of a bulk crystal in our DFT code (12 atoms): 31 s on 16 vCPUs (AMD EPYC).", "r²SCAN+rVV10 relaxation of a slab in our DFT code, 6 runs (126 to 186 atoms): 525 to 6,680 s each on 16 vCPUs (AMD EPYC, Intel Xeon).", "r²SCAN+rVV10 single point of a slab in our DFT code, 3 runs (186 atoms): 823 to 1,448 s each on 60 vCPUs (AMD EPYC, Intel Xeon).", "r²SCAN+rVV10 single point of a slab in our DFT code (126 atoms): 725 s on 16 vCPUs (AMD EPYC).", "r²SCAN+rVV10 relaxation of a slab in our DFT code, 3 runs (60 atoms): 32 to 64 s each on 16 vCPUs (AMD EPYC).", "r²SCAN+rVV10 single point of a slab in our DFT code, 3 runs (60 atoms): 62 to 111 s each on 16 vCPUs (AMD EPYC)."]}